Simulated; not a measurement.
{"formula": "SrSb2O6", "space_group": "P6_3/mcm", "property": "Bader charges", "method": {"name": "r²SCAN, with Bader's analysis of the density", "program": "our DFT code", "known_error": "In our tests on over 100 crystals, our DFT code's and VASP's mean charges of an element differed by 0.01 e in the median, and by about 0.3 e at most, in perchlorates, where our DFT code's match a calculation with all the electrons."}, "notes": ["A Bader charge is not an oxidation state: in a salt it's usually smaller, and in an alloy it also counts how the atoms share the space.", "Our own script averages the atoms' charges, and gives any maximum of the density on a bond between two like atoms of a non-metal or metalloid to those atoms.", "The values leave out spin–orbit coupling.", "The remaining notes are on the crystal's structure and ground state.", "The gap in r²SCAN is typically 20 to 30% too narrow, by our tests."], "values": {"mean_charges_e": {"Sr": 1.72, "Sb": 3.05, "O": -1.3}, "mean_basin_volumes_Å3": {"Sr": 18.3, "Sb": 9.1, "O": 15.8}}, "structure": {"cell": {"a": 5.279, "c": 10.892}, "sites": [["Sr", "2a", 0, 0, 0.25], ["Sb", "4d", "1/3", "2/3", 0], ["O", "12k", 0.3763, 0, 0.1016]], "relaxed_in": "r²SCAN", "starting_structure": "a guess, made by putting other elements into another crystal's structure, and relaxing or resizing it with learned potentials"}, "ground_state": {"method": "r²SCAN", "program": "our DFT code", "energy_above_hull_meV_per_atom": 0, "magnetic_order": "none"}, "run_times": {"this_property": ["Our DFT code, r²SCAN single point with Bader charges (18 atoms, 196 k-points): 18 s on 4 vCPUs (AMD EPYC)."]}}